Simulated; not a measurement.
{"property": "local vibrational modes of a defect", "host": "monoclinic ZrO₂", "formula": "ZrO2", "defect": "an interstitial N", "symbol": "N_i", "charge": "+1", "space_group_of_the_host": "P2_1/c", "series": ["Local modes of an interstitial atom in monoclinic ZrO₂", "Local modes of N_i in monoclinic ZrO₂, by charge", "Local modes of N_i(+1) across hosts"], "method": "Every value is calculated by DFT, and not measured, in the plane-wave PAW program VASP 6.6.1, and is in the meta-GGA r²SCAN unless it's under another method's name. The cell has 72 sites, on the lattice of r²SCAN in our DFT code, with one mean-value k-point, a cutoff of 500 eV and the PAW files N_GW_new, O_GW_new and Zr_sv_GW. Its charge has a uniform background, and its forces no correction for that. Each run began with a rough one in PBEsol, from neutral atoms, whose mismatch in charge can set off a BRMIX warning there. The form and spin that it starts from were the lowest at this charge in HSE06, in a search of many sites, shapes and spins in our DFT code, in which this charge is stable for some Fermi levels. That leaves out states whose carrier spreads into the host's bands. Such a search misses a lower form in about 4% of cases. r²SCAN relaxed that start, and moved the light atom (N#1) by ±0.02 Å along three axes. The other force constants began as the perfect supercell's in r²SCAN, with guessed springs for new bonds. Those that a local mode needs were then calculated, by further moves along it, until at least 95% of it lay along calculated moves. That analysis is by our own code. To compare methods, the screened hybrid HSE06 and the GGAs PBEsol and RPBE were each set to relax the defect in that cell, and to move it there along the highest of those modes, up to three (only the highest of a degenerate set), allowing for a small change in their shape. All keep that one lattice. Each method's own would change its values. There is no dispersion term, spin–orbit coupling, temperature or zero-point expansion of the lattice.", "lab_check": "For modes of heavier atoms, r²SCAN passed a check against 45 measured lines in semiconductors, with none in an oxide. It found no mode for one. Its harmonic values of the rest were 2.0% off on average and 9% at worst, and its changes between defects in one host were 8% off, with the right sign in 269 of the 270 that were over 3%. HSE06 was about 2% off, and PBEsol and RPBE 3 to 4% too low. Over both H and heavier atoms, 45 isotope shifts were 4.6% off. Most of the measured lines were read in abstracts, reviews and tables, and no mode in a gap of the host's bands was among them.", "known_error": "In 95 defects in oxides, nitrides and other crystals with wide gaps, a cell of about twice this size changed local modes by 0.5% on average and 2.6% at most, but for one that relaxed otherwise. A 2×2×2 k-mesh changed those of about 120 defects by 0.2% on average and 3% at most. Harder PAW files at 950 eV changed 115 defects' modes by 0.5% on average and 7% at most. Moving every atom changed three defects' by at most 0.2%. A mode near a band's edge can count as local in one cell and not in another, and one can be missed if it's weakly localised, above all in a gap, or if it lies mostly on a displaced neighbour. Under 1,000 cm⁻¹ HSE06's values, which come from its forces, are now and then rough. ", "definitions": "A local mode here lies outside the perfect crystal's phonon bands (over 1% above their top, or in a gap and 2.5% clear of them), and has at least 30% of its kinetic energy on the light atoms and their neighbours. The defect's other atoms may have modes of their own, which are given apart, and only where they were calculated and lie over 2% above the bands. The point group is that of the atoms within about 3 Å of the defect, to 0.05 Å. Modes that it makes degenerate are given as one, at their mean, since the cell's shape and its k-points can split them, and can lower the point group too. Wavenumbers are harmonic unless they're called anharmonic, and are for each element's commonest isotope. Whether a mode shows in infrared absorption or Raman scattering isn't calculated. A light atom's force constants and own wavenumbers are with every other atom held, along its three principal axes, and aren't lines of a spectrum. Its quartiles are those of the wavenumbers among which its kinetic energy along that axis is shared once all atoms move. Inside the host's bands these are rough, since they rest mostly on the perfect crystal's force constants, and are no sharp lines. A small v is a vacancy.", "structure_in_r²SCAN": {"shape": "One N lies between the sites, with 2 O at 1.45 to 1.51 Å and 2 Zr at 2.16 to 2.47 Å.", "point_group": "C1", "atoms_Å": {"N#1": "0.000 0.000 0.000", "O#2": "0.233 -1.359 -0.454", "O#3": "-0.200 0.839 -1.235", "Zr#4": "1.817 0.041 -1.169", "Zr#5": "-1.618 0.371 1.832"}, "largest_force_left_eV/Å": 0.009}, "electrons_in_r²SCAN": {"net_spin_μB": 0, "least_gap_within_one_spin_at_the_k_point_eV": 3.58, "energies_of_other_net_spins_above_it_unrelaxed_eV": {"2 μB": 3.63}}, "top_of_the_host's_phonon_bands_in_r²SCAN": "806 cm⁻¹, from the force constants of a perfect cell of 144 sites. Those lack the long-range field of the longest longitudinal optical waves, which may lie higher, or in a gap. Without that field a gap among the optical bands can also close, and a mode in it then isn't listed.", "local_modes": [{"r²SCAN_wavenumber_cm⁻¹": 884, "degeneracy": 1, "lies": "10% above the host's phonon bands", "shares_of_its_kinetic_energy": {"N#1": 0.53, "O#2": 0.32, "O#3": 0.12}, "moves_for_a_longest_of_1": {"N#1": "-0.09 0.52 0.85", "O#2": "-0.15 -0.62 -0.34", "O#3": "-0.10 0.03 -0.43"}, "changes_of_bonds_with_those_moves": {"N#1–O#2": 1.44, "N#1–O#3": 0.77, "N#1–Zr#4": 0.55, "N#1–Zr#5": -0.78}, "isotopes_in_r²SCAN": [{"change": "¹⁵N in place of ¹⁴N at N#1", "wavenumber_cm⁻¹": 869, "shift_cm⁻¹": -15.3}, {"change": "¹⁸O in place of ¹⁶O at O#2", "wavenumber_cm⁻¹": 869, "shift_cm⁻¹": -14.8}], "by_method_cm⁻¹": {"r²SCAN": 884, "HSE06": 950, "PBEsol": 879, "RPBE": 851, "r²SCAN with harder PAW files at 950 eV": 884}, "methods'_range_as_%_of_their_mean": 11.2}], "light_atoms_in_r²SCAN": [{"atom": "N#1", "neighbours_Å": {"O#2": 1.452, "O#3": 1.506, "Zr#4": 2.161, "Zr#5": 2.472}, "principal_axes": [{"axis": "-0.28 0.38 0.88", "force_constant_eV/Å²": 26.5, "own_wavenumber_cm⁻¹": 717, "quartiles_cm⁻¹": [430, 780, 880]}, {"axis": "0.61 0.78 -0.15", "force_constant_eV/Å²": 16.8, "own_wavenumber_cm⁻¹": 571, "quartiles_cm⁻¹": [470, 590, 660]}, {"axis": "0.75 -0.50 0.45", "force_constant_eV/Å²": 13.3, "own_wavenumber_cm⁻¹": 508, "quartiles_cm⁻¹": [360, 500, 610]}]}], "bonds_by_method_Å": {"mean from N#1 to O#2 and O#3": {"r²SCAN": 1.479, "HSE06": 1.45, "PBEsol": 1.471, "RPBE": 1.49, "r²SCAN with harder PAW files at 950 eV": 1.478}}, "host_crystal": {"primitive_cell_Å": ["5.1534 0.0000 -0.0098", "0.0000 5.2249 0.0000", "-0.8617 0.0000 5.2606"], "supercell_matrices": {"72 sites": [[-1, 1, 1], [-1, -1, 1], [1, 0, 2]]}}, "run_times": ["r²SCAN relaxation, force constants and local modes, in VASP, in the small cell (73 atoms): 1,596 s on 16 vCPUs (AMD EPYC).", "HSE06 relaxation and displacements, in VASP, in the small cell (73 atoms): 2,978 s on 32 vCPUs (AMD EPYC).", "PBEsol relaxation and displacements, in VASP, in the small cell (73 atoms): 561 s on 16 vCPUs (AMD EPYC).", "RPBE relaxation and displacements, in VASP, in the small cell (73 atoms): 516 s on 16 vCPUs (AMD EPYC).", "r²SCAN relaxation and displacements, in VASP, in the small cell, with harder PAW files at 950 eV (73 atoms): 2,028 s on 16 vCPUs (AMD EPYC).", "r²SCAN single point at another spin, in VASP, in the small cell (73 atoms): 171 s on 16 vCPUs (AMD EPYC)."]}